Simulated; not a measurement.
{"material": "R-3m PdCoO₂(01-12) on Cmc2₁ SrBi₂Ta₂O₉(110)", "family": "metals on semiconductors and insulators", "design": {"substrate": "SrBi2Ta2O9", "film": "PdCoO2", "fit": 1}, "method": "One abrupt interface between two stoichiometric slabs in vacuum, at 0 K, with the film strained to the substrate. Indices are on the axes of each space group's standard setting. Each crystal was relaxed beforehand in r²SCAN+rVV10 in VASP. The learned potential PET-MAD ranked its faces and endings, and with D3 chose the arrangement, and but for magnetic metals and some other magnets set the film's thinning and inner displacements and each slab's far face, which DFT holds as they are. r²SCAN+rVV10 in our DFT code (PAW, 480 eV, dipole correction) relaxed up to 6 Å on each side of the interface, and the same atoms of each slab alone, for up to three pairs of endings. The values are those of the pair with the highest work of separation less the cost of its two cuts, which is the potential's less what the bare slabs gain in DFT. Band edges are those of the unstrained bulk crystals in HSE06, plus any spin–orbit shift from r²SCAN in VASP, lined up by the atoms' potentials in each slab's middle, and followed to the interface along any field there.", "check_against_measurements": {"summary": "The barriers were compared with published measurements on 249 pairs, whatever face was measured and with a pair's two barriers related by its measured gap, and were 0.45 eV off for electrons and 0.53 for holes (root mean square), with the largest misses on wide gaps. Their differences between two substrates under one metal beat predicting none, though for electrons only narrowly without the gaps of over 5 eV, but those between two metals on one substrate didn't: they were 0.44 eV off against 0.38, though 70% of those measured at 0.2 eV or more had the right sign. The works were compared with those of 62 pairs, mostly from liquid drops on ceramics or glass and then raised by 28% (the median by which the solid metals' calculated surface energies exceed their liquids' measured surface tensions), and were 0.76 J/m² too high on average, most of all on nitrides, SiC and diamond, and their differences were worse than predicting none (1.04 against 0.54 J/m²). The dipole is unchecked. Where two metals' barriers were calculated to differ by 0.65 eV or more, the measured difference was typically a third of that, so a ranking of metals is the calculation's, and may not hold in real contacts. The 25 electron barriers that were calculated at 0.6 eV or less, with 1.5 eV or more for holes, were 0.5 eV too low on average. About a fifth of the library was added after this comparison: most of its magnets, ordered alloys and semimetals, every crystal of over 24 atoms, and those with Pr, Nd or a noble gas. Eleven electron barriers with those metals, seven of them Cr's, were then 0.77 eV off, or 0.43 without Cr on BN, which was 2.2 eV too low. Three more were stopped unfinished.", "properties": {"electron barrier": {"bar": "missed, with an error in a change of substrate of 0.63 eV, against a bar of 0.40 and 1.31 for predicting no change", "least_change_taken_as_resolved": "0.65 eV"}, "hole barrier": {"bar": "missed, with an error in a change of substrate of 0.80 eV, against a bar of 0.40 and 1.71 for predicting no change", "least_change_taken_as_resolved": "0.8 eV"}}, "failed": {"a barrier's change between two metals on one substrate": "an error of 0.44 eV, against a bar of 0.40 and 0.38 for predicting no change", "work of separation": "an error in a change of 1.04 J/m², against a bar of 0.45 and 0.54 for predicting no change"}}, "warnings": ["Only those faces of SrBi₂Ta₂O₉ that have small cells were tried, so it may have one of lower energy.", "Nothing tests how far the two crystals would react in time, or whether this interface could be grown. Other faces, endings or oxygen contents can give very different values."], "caution": "Some of these results are doubtful; see the notes after them.", "substrate": {"formula": "SrBi2Ta2O9", "space_group": "Cmc2_1", "lattice_lengths_A": [24.755, 5.533, 5.518], "face": "(110)", "cells_in_the_ending": 1, "outer_planes_before_relaxing": "O, BiO at 0.8 Å, TaO₂ at 1.3 Å, SrO₂ at 1.7 Å (the cut goes through a plane of BiO₂, and leaves it partly filled, with O)", "on_the_relaxed_bare_face": "each element's outermost atom lies at a depth of 0.0 Å for O, 0.9 Å for Bi, 1.2 Å for Ta and 1.3 Å for Sr", "hse06_gap_eV": 3.74, "r2scan_rvv10_gap_without_spin_orbit_coupling_eV": 2.9, "spin_orbit_coupling_included": true, "bare_ionisation_energy_eV": 7.13, "bare_electron_affinity_eV": 3.39}, "film": {"formula": "PdCoO2", "space_group": "R-3m", "lattice_lengths_A": [2.817, 2.817, 17.74], "face": "(01-12)", "cells_in_the_ending": 1, "outer_planes_before_relaxing": "O, PdCo at 0.5 Å, O at 1.1 Å, O at 2.4 Å", "on_the_relaxed_bare_face": "each element's outermost atom lies at a depth of 0.0 Å for O, 0.5 Å for Co and 0.5 Å for Pd", "note": "The lattice lengths are the unstrained crystal's, and the bare levels the strained film's.", "bare_work_function_eV": 5.04}, "fit": "4 cells of PdCoO₂(01-12) on 1 of SrBi₂Ta₂O₉(110), with [2-1-10] along [001], in 70.0 Å² and 192 atoms; the film is strained by +3.4% and −2.1% in the plane and −0.5% along its normal", "values": {"electron_barrier_eV": 0.8, "hole_barrier_eV": 2.94, "work_of_separation_J_per_m2": 1.06, "shortest_distance_across_A": 1.88, "interface_dipole_eV": 0.85}, "standard_errors": {}, "definitions": {"electron_barrier_eV": "The substrate's conduction edge less the Fermi level.", "hole_barrier_eV": "The Fermi level less the substrate's valence edge.", "work_of_separation_J_per_m2": "The energy to part the interface into two relaxed slabs, with the film still strained.", "shortest_distance_across_A": "The shortest distance between an atom of the substrate and one of the film.", "interface_dipole_eV": "How far joining raises the film's levels against the substrate's, from where a common vacuum level puts them."}, "search": ["the learned potential PET-MAD, with D3's dispersion, relaxed 48 placings of 3 pairs of endings, and has a work of separation of 1.02 J/m² for this one", "SrBi₂Ta₂O₉ ends, before relaxing and in one cell of its face, in O, BiO at 0.8 Å, TaO₂ at 1.3 Å, SrO₂ at 1.7 Å (the cut goes through a plane of BiO₂, and leaves it partly filled, with O)", "PdCoO₂ ends, before relaxing and in one cell of its face, in O, PdCo at 0.5 Å, O at 1.1 Å, O at 2.4 Å"], "other_endings": ["in the same DFT with SrBi₂Ta₂O₉ ending in O, BiO at 1.0 Å, TaO₂ at 1.5 Å, SrO₂ at 1.9 Å (the cut goes through a plane of BiO₃, and leaves it partly filled, with O), which ranks 0.13 J/m² behind: electron barrier 0.77 eV, hole barrier 2.97 eV, dipole +0.69 eV and work of separation 0.93 J/m², with a bare ionisation energy of 7.32 eV for SrBi₂Ta₂O₉ and Co–O nearest across (its joined cell's furthest atom, of O, moved 1.05 Å)", "in the same DFT with SrBi₂Ta₂O₉ ending in BiO, O at 0.4 Å, O at 0.7 Å, Ta at 1.2 Å (the cut goes through a plane of BiO₃, and leaves it partly filled, with BiO), which ranks 0.13 J/m² behind: electron barrier 0.80 eV, hole barrier 2.94 eV, dipole +1.12 eV and work of separation 0.91 J/m², with a bare ionisation energy of 6.86 eV for SrBi₂Ta₂O₉ and Co–O nearest across (its joined cell's furthest atom, of O, moved 1.73 Å; less sure, for a rearranged joined cell and a rearranged bare slab)"], "bonding": "shortest distance across 1.88 Å (Co–O, the film's atom first); contacts within 1.17 times their covalent radii and 0.7 Å of both atoms' shortest: Co–O 2.9 per nm² at 1.88–1.95 Å, Pd–O 1.4 per nm² at 2.24 Å, O–Bi 1.4 per nm² at 2.35 Å, O–Sr 2.9 per nm² at 2.56–2.86 Å, Co–Bi 1.4 per nm² at 2.76 Å, Pd–Sr 1.4 per nm² at 3.16 Å, Pd–Ta 1.4 per nm² at 3.41 Å", "structure": {"cell_A": [[5.518, 0.0, 0.0], [0.0, 12.683, 0.0], [0.0, 0.0, 48.0]], "symbols": "O Bi O O Ta O O Sr O Ta O O O Bi Bi O O O Ta O Sr O O Ta O O Bi O O Bi O O Ta O O Sr O Ta O O O Bi Bi O O O Ta O Sr O O Ta O O Bi O O Bi O O Ta O O Sr O Ta O O O Bi Bi O O O Ta O Sr O O Ta O O Bi O O Bi O O Ta O O Sr O Ta O O O Bi Bi O O O Ta O Sr O O Ta O O Bi O O Co Pd O O Co Pd O O Co Pd O O Co Pd O O Co Pd O O Co Pd O O Co Pd O O Co Pd O O Co Pd O O Co Pd O O Co Pd O O Co Pd O O Co Pd O O Co Pd O O Co Pd O O Co Pd O O Co Pd O O Co Pd O O Co Pd O O Co Pd O", "substrate_atoms": 112, "positions_from_the_learned_potential_A": [[4.38, 2.94, 7.32], [5.14, 12.45, 8.22], [4.4, 6.86, 8.29], [2.93, 0.79, 8.45], [3.07, 2.69, 8.54], [2.58, 4.73, 8.47], [1.07, 10.96, 8.96], [0.1, 4.7, 8.59], [3.94, 10.88, 8.95], [3.02, 6.51, 9.43], [1.33, 2.69, 9.74], [4.15, 2.89, 10.02], [2.64, 8.23, 10.08], [5.33, 9.42, 10.03], [2.52, 11.8, 10.32], [5.33, 0.38, 10.22], [1.29, 5.87, 10.51], [4.09, 5.79, 10.78], [0.13, 2.05, 11.14], [1.24, 10.32, 11.57], [2.75, 3.95, 11.72], [4.01, 10.3, 11.62], [0.15, 3.86, 11.93], [0.13, 6.03, 12.04], [0.12, 7.86, 12.15], [1.55, 1.55, 12.36], [2.53, 8.8, 12.44], [4.29, 1.6, 12.56], [1.6, 5.7, 13.3], [5.3, 11.14, 13.39], [4.36, 5.65, 13.53], [2.91, 12.07, 13.78], [2.83, 1.27, 13.86], [2.89, 3.37, 14.08], [1.3, 9.64, 14.24], [0.03, 3.32, 14.3], [4.06, 9.62, 14.35], [2.83, 5.37, 14.77], [1.41, 1.36, 15.2], [4.17, 1.33, 15.36], [2.91, 7.1, 15.51], [5.3, 8.11, 15.55], [2.55, 10.61, 15.76], [0.15, 11.62, 15.8], [1.41, 4.71, 15.95], [4.17, 4.67, 16.11], [0.07, 0.67, 16.54], [1.3, 9.1, 16.96], [2.79, 2.71, 17.01], [4.06, 9.08, 17.06], [0.13, 2.67, 17.23], [0.07, 4.77, 17.45], [0.15, 6.65, 17.52], [1.6, 0.39, 17.78], [2.55, 7.58, 17.92], [4.36, 0.34, 18.01], [1.6, 4.49, 18.7], [5.3, 9.93, 18.79], [4.36, 4.44, 18.93], [2.91, 10.86, 19.18], [2.83, 0.06, 19.26], [2.89, 2.16, 19.48], [1.3, 8.43, 19.64], [0.03, 2.11, 19.7], [4.06, 8.41, 19.75], [2.83, 4.16, 20.17], [1.41, 0.16, 20.6], [4.17, 0.12, 20.76], [2.91, 5.89, 20.91], [5.3, 6.9, 20.95], [2.55, 9.4, 21.16], [0.15, 10.41, 21.2], [1.41, 3.5, 21.35], [4.17, 3.46, 21.51], [0.07, 12.14, 21.94], [1.3, 7.89, 22.36], [2.79, 1.51, 22.41], [4.06, 7.87, 22.46], [0.13, 1.46, 22.63], [0.07, 3.56, 22.85], [0.15, 5.44, 22.92], [1.6, 11.86, 23.18], [2.55, 6.37, 23.32], [4.36, 11.81, 23.41], [1.63, 3.28, 24.03], [5.34, 8.82, 24.09], [4.38, 3.15, 24.33], [2.94, 9.72, 24.55], [2.83, 11.57, 24.65], [2.78, 0.96, 24.89], [1.33, 7.33, 25.0], [0.04, 0.95, 25.1], [4.12, 7.28, 25.07], [2.86, 2.97, 25.56], [1.54, 11.6, 26.21], [4.09, 11.65, 26.26], [2.98, 4.76, 26.12], [5.49, 5.92, 26.21], [2.73, 8.19, 26.58], [0.03, 9.29, 26.41], [1.13, 2.71, 26.59], [3.94, 2.25, 27.01], [0.03, 10.94, 27.22], [1.45, 6.73, 27.61], [2.86, 0.21, 28.19], [4.13, 6.76, 27.69], [0.07, 0.37, 27.93], [0.2, 2.29, 28.18], [5.09, 3.89, 29.01], [5.3, 10.41, 28.96], [2.83, 5.21, 28.36], [1.82, 2.17, 29.11], [1.14, 0.24, 40.68], [5.28, 1.34, 40.18], [1.15, 11.0, 40.17], [1.15, 2.62, 39.79], [5.29, 1.03, 38.38], [1.15, 2.23, 37.91], [5.29, 11.73, 37.87], [5.29, 3.42, 37.4], [1.15, 1.79, 36.07], [5.28, 2.98, 35.56], [1.15, 12.49, 35.56], [1.14, 4.18, 35.08], [5.28, 2.55, 33.73], [1.12, 3.75, 33.25], [5.31, 0.57, 33.22], [5.3, 11.29, 32.66], [1.08, 3.32, 31.43], [5.31, 10.91, 30.78], [1.13, 1.32, 30.98], [1.23, 12.08, 30.38], [1.14, 6.58, 40.68], [5.28, 7.68, 40.18], [1.15, 4.66, 40.17], [1.15, 8.96, 39.79], [5.29, 7.37, 38.38], [1.15, 8.57, 37.91], [5.29, 5.39, 37.87], [5.29, 9.76, 37.4], [1.15, 8.13, 36.07], [5.28, 9.32, 35.56], [1.15, 6.15, 35.56], [1.14, 10.52, 35.05], [5.29, 8.9, 33.72], [1.15, 10.09, 33.2], [5.28, 6.92, 33.24], [5.27, 4.96, 32.71], [1.16, 9.67, 31.33], [5.23, 4.53, 30.84], [1.14, 7.63, 30.95], [1.15, 5.68, 30.44], [3.9, 0.24, 40.68], [2.52, 1.34, 40.18], [3.91, 11.0, 40.17], [3.9, 2.62, 39.79], [2.53, 1.03, 38.38], [3.9, 2.23, 37.91], [2.53, 11.73, 37.87], [2.53, 3.42, 37.4], [3.91, 1.79, 36.07], [2.53, 2.98, 35.56], [3.9, 12.49, 35.56], [3.91, 4.18, 35.07], [2.52, 2.55, 33.73], [3.9, 3.75, 33.24], [2.54, 0.57, 33.27], [2.54, 11.29, 32.75], [3.88, 3.32, 31.39], [2.54, 10.94, 30.96], [3.92, 1.34, 30.96], [3.88, 12.09, 30.38], [3.9, 6.58, 40.68], [2.52, 7.68, 40.18], [3.91, 4.66, 40.17], [3.9, 8.96, 39.79], [2.53, 7.37, 38.38], [3.9, 8.57, 37.91], [2.53, 5.39, 37.87], [2.53, 9.76, 37.4], [3.91, 8.13, 36.07], [2.53, 9.32, 35.56], [3.9, 6.15, 35.56], [3.91, 10.52, 35.06], [2.53, 8.9, 33.72], [3.92, 10.09, 33.2], [2.52, 6.93, 33.27], [2.51, 4.95, 32.82], [3.93, 9.68, 31.33], [2.47, 4.54, 31.04], [3.89, 7.67, 30.96], [3.82, 5.73, 30.47]], "relaxed_positions_A": [[4.38, 2.94, 7.32], [5.14, 12.45, 8.22], [4.4, 6.86, 8.29], [2.93, 0.79, 8.45], [3.07, 2.69, 8.54], [2.58, 4.73, 8.47], [1.07, 10.96, 8.96], [0.1, 4.7, 8.59], [3.94, 10.88, 8.95], [3.02, 6.51, 9.43], [1.33, 2.69, 9.74], [4.15, 2.89, 10.02], [2.64, 8.23, 10.08], [5.33, 9.42, 10.03], [2.52, 11.8, 10.32], [5.33, 0.38, 10.22], [1.29, 5.87, 10.51], [4.09, 5.79, 10.78], [0.13, 2.05, 11.14], [1.24, 10.32, 11.57], [2.75, 3.95, 11.72], [4.01, 10.3, 11.62], [0.15, 3.86, 11.93], [0.13, 6.03, 12.04], [0.12, 7.86, 12.15], [1.55, 1.55, 12.36], [2.53, 8.8, 12.44], [4.29, 1.6, 12.56], [1.6, 5.7, 13.3], [5.3, 11.14, 13.39], [4.36, 5.65, 13.53], [2.91, 12.07, 13.78], [2.83, 1.27, 13.86], [2.89, 3.37, 14.08], [1.3, 9.64, 14.24], [0.03, 3.32, 14.3], [4.06, 9.62, 14.35], [2.83, 5.37, 14.77], [1.41, 1.36, 15.2], [4.17, 1.33, 15.36], [2.91, 7.1, 15.51], [5.3, 8.11, 15.55], [2.55, 10.61, 15.76], [0.15, 11.62, 15.8], [1.41, 4.71, 15.95], [4.17, 4.67, 16.11], [0.07, 0.67, 16.54], [1.3, 9.1, 16.96], [2.79, 2.71, 17.01], [4.06, 9.08, 17.06], [0.13, 2.67, 17.23], [0.07, 4.77, 17.45], [0.15, 6.65, 17.52], [1.6, 0.39, 17.78], [2.55, 7.58, 17.92], [4.36, 0.34, 18.01], [1.6, 4.49, 18.7], [5.3, 9.93, 18.79], [4.36, 4.44, 18.93], [2.91, 10.86, 19.18], [2.83, 0.06, 19.26], [2.89, 2.16, 19.48], [1.3, 8.43, 19.64], [0.03, 2.11, 19.7], [4.06, 8.41, 19.75], [2.83, 4.16, 20.17], [1.41, 0.16, 20.6], [4.17, 0.12, 20.76], [2.91, 5.89, 20.91], [5.3, 6.9, 20.95], [2.55, 9.4, 21.16], [0.15, 10.41, 21.2], [1.41, 3.5, 21.35], [4.17, 3.46, 21.51], [0.07, 12.14, 21.94], [1.3, 7.89, 22.36], [2.79, 1.51, 22.41], [4.06, 7.87, 22.46], [0.13, 1.46, 22.63], [0.07, 3.56, 22.85], [0.15, 5.44, 22.92], [1.6, 11.86, 23.18], [2.55, 6.37, 23.32], [4.36, 11.81, 23.41], [1.64, 3.28, 24.01], [5.34, 8.81, 24.11], [4.38, 3.14, 24.32], [2.97, 9.71, 24.54], [2.83, 11.56, 24.65], [2.77, 0.95, 24.89], [1.34, 7.33, 25.02], [0.03, 0.96, 25.11], [4.13, 7.25, 25.07], [2.85, 2.97, 25.56], [1.54, 11.55, 26.2], [4.09, 11.67, 26.25], [2.98, 4.76, 26.08], [5.53, 5.89, 26.21], [2.77, 8.16, 26.61], [-0.05, 9.27, 26.42], [1.12, 2.71, 26.57], [3.95, 2.26, 26.99], [0.02, 10.93, 27.23], [1.49, 6.7, 27.61], [2.85, 0.22, 28.18], [4.17, 6.73, 27.69], [0.11, 0.37, 27.9], [0.2, 2.3, 28.19], [5.09, 3.91, 28.99], [5.32, 10.41, 28.97], [2.87, 5.18, 28.37], [1.84, 2.22, 29.06], [1.14, 0.28, 40.67], [5.28, 1.37, 40.17], [1.14, 11.04, 40.15], [1.14, 2.66, 39.78], [5.28, 1.06, 38.36], [1.14, 2.26, 37.9], [5.28, 11.77, 37.86], [5.28, 3.46, 37.39], [1.14, 1.82, 36.06], [5.28, 3.02, 35.55], [1.14, 12.53, 35.55], [1.14, 4.22, 35.07], [5.27, 2.57, 33.72], [1.11, 3.78, 33.24], [5.29, 0.59, 33.22], [5.29, 11.32, 32.67], [1.08, 3.33, 31.43], [5.31, 10.92, 30.78], [1.14, 1.32, 30.99], [1.23, 12.08, 30.39], [1.14, 6.62, 40.67], [5.28, 7.71, 40.17], [1.14, 4.7, 40.15], [1.14, 9.0, 39.78], [5.28, 7.4, 38.36], [1.14, 8.6, 37.9], [5.28, 5.43, 37.86], [5.28, 9.8, 37.39], [1.14, 8.16, 36.06], [5.28, 9.36, 35.55], [1.14, 6.19, 35.55], [1.14, 10.56, 35.05], [5.29, 8.91, 33.7], [1.14, 10.11, 33.19], [5.27, 6.95, 33.22], [5.26, 4.98, 32.7], [1.16, 9.68, 31.34], [5.23, 4.54, 30.84], [1.13, 7.65, 30.92], [1.14, 5.69, 30.42], [3.9, 0.28, 40.67], [2.52, 1.37, 40.17], [3.9, 11.04, 40.15], [3.9, 2.66, 39.78], [2.52, 1.06, 38.36], [3.9, 2.26, 37.9], [2.52, 11.77, 37.86], [2.52, 3.46, 37.39], [3.9, 1.82, 36.06], [2.52, 3.02, 35.55], [3.9, 12.53, 35.55], [3.9, 4.22, 35.06], [2.51, 2.57, 33.72], [3.89, 3.77, 33.23], [2.53, 0.59, 33.25], [2.53, 11.31, 32.75], [3.87, 3.33, 31.39], [2.54, 10.95, 30.95], [3.93, 1.34, 30.93], [3.88, 12.09, 30.37], [3.9, 6.62, 40.67], [2.52, 7.71, 40.17], [3.9, 4.7, 40.15], [3.9, 9.0, 39.78], [2.52, 7.4, 38.36], [3.9, 8.6, 37.9], [2.52, 5.43, 37.86], [2.52, 9.8, 37.39], [3.9, 8.16, 36.06], [2.52, 9.36, 35.55], [3.9, 6.19, 35.55], [3.9, 10.56, 35.05], [2.53, 8.92, 33.71], [3.92, 10.12, 33.19], [2.52, 6.96, 33.23], [2.5, 4.98, 32.79], [3.92, 9.7, 31.33], [2.45, 4.55, 31.02], [3.88, 7.7, 30.93], [3.81, 5.74, 30.46]], "largest_force_eV_per_A": 0.03}, "notes_on_the_results": {"known_limit": "Against measurements of liquid metals on crystals with a gap, this method's works of separation did worse than predicting no change. They are those of ideal, clean faces, and can be many times the measured ones, above all on diamond, SiC and nitrides. Our DFT code often warns that a k-mesh, which is shifted off Γ, lacks the crystal's symmetry. For 107 bulk crystals with that warning, the HSE06 gaps were within 0.1 eV of VASP's. Its effect on the slabs is untested. ", "warnings": ["SrBi₂Ta₂O₉'s bare levels, and so the dipole, are those of its partly filled plane, and may be far from a real surface's. So may the line-up, where the crystals hardly bond.", "The joined cell has rearranged, moving an atom of O in SrBi₂Ta₂O₉ by 1.9 Å, and another search could end elsewhere."]}, "run_times": ["structure search with the learned potential PET-MAD and D3 (192 atoms): 719 s on 16 vCPUs (Intel Xeon).", "r²SCAN+rVV10 potentials and edges of a bulk crystal in our DFT code (28 atoms): 16 s on 16 vCPUs (AMD EPYC).", "HSE06 band edges of a bulk crystal in our DFT code (28 atoms): 33 s on 60 vCPUs (AMD EPYC).", "r²SCAN+rVV10 relaxation of a slab in our DFT code, 7 runs (80 to 192 atoms): 89 to 1,190 s each on 16 vCPUs (AMD EPYC, Intel Xeon).", "r²SCAN+rVV10 single point of a slab in our DFT code, 3 runs (192 atoms): 334 to 723 s each on 60 vCPUs (AMD EPYC, Intel Xeon).", "r²SCAN+rVV10 single point of a slab in our DFT code, 4 runs (80 to 112 atoms): 147 to 326 s each on 16 vCPUs (AMD EPYC, Intel Xeon)."]}